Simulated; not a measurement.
{"series": "Adsorption of the methylaluminium chlorides on fluorinated α-Al₂O₃(0001), with 15.3 bridging F per nm², beyond DFT", "what_changes": "the number of Cl", "about": "These values are gathered from the members' own records, and the series may have further members that aren't given here. A pair of members is compared in the methods that have both. The methods disagree on it if two put it in opposite orders, each by more than any stated margin, and it's otherwise too close to tell if one is within that margin. Signs are counted likewise. A percentage is null where the mean size is within the margin. Agreement between methods doesn't show that they're right.", "quantities": [{"quantity": "adsorption energy, in eV", "methods_and_checks": ["Plane-wave PAW DFT, with one adsorbate in a periodic slab's cell. A learned potential proposed the poses, r²SCAN+rVV10 relaxed the best, and the other functionals took its lowest structure, which they relaxed again on metals and left as it was elsewhere, so another form may be lower in them. Each value is for the lowest structure found in which the adsorbate stays whole, counted from the clean slab and the free adsorbate, and is negative for binding. A member that reacted in every start, or in effect in its lowest structure, is missing. Reactions weren't searched for and no barrier was calculated, so a member with no remark on a lower product may be only metastable too. Members can also differ in their cell, as each one's coverage shows, and unlike surfaces in their slab's thickness and in how fully they're ended. The methods beyond DFT are single points on r²SCAN+rVV10's structures. The RPA takes the whole slab and PBEsol's orbitals, and rSE adds renormalised single excitations. A CCSD(T)-corrected value is RPA+rSE's on the slab, or failing that r²SCAN+rVV10's, plus CCSD(T)'s difference from it on a capped cluster."], "members": [{"member": "AlMe3", "note": "0.7 per nm²; no bond to the surface; counted from the monomer, though its vapour can be largely dimers; in r²SCAN+rVV10 its class is unchecked against measurements; in RPA+rSE its class is unchecked against measurements", "RPA+rSE": -0.33, "RPA": -0.23, "r²SCAN+rVV10": -0.4, "rev-vdW-DF2": -0.34, "RPBE-D3": -0.38, "HSE06-D3": -0.48, "ωB97M-V": -0.43}, {"member": "AlMe2Cl", "note": "0.7 per nm²; no bond to the surface; counted from the monomer, though its vapour can be largely dimers; in r²SCAN+rVV10 its class is unchecked against measurements; in RPA+rSE its class is unchecked against measurements", "RPA+rSE": -0.35, "RPA": -0.25, "r²SCAN+rVV10": -0.42, "rev-vdW-DF2": -0.35, "RPBE-D3": -0.38, "HSE06-D3": -0.52, "ωB97M-V": -0.45}, {"member": "AlCl3", "note": "0.7 per nm²; no bond to the surface; counted from the monomer, though its vapour can be largely dimers; in r²SCAN+rVV10 its class is unchecked against measurements; in RPA+rSE its class is unchecked against measurements", "RPA+rSE": -0.33, "RPA": -0.23, "r²SCAN+rVV10": -0.41, "rev-vdW-DF2": -0.31, "RPBE-D3": -0.31, "HSE06-D3": -0.53, "ωB97M-V": -0.44}], "agreement": {"margin": 0.05, "all methods": {"on_each_member's_sign": {"agree": 3, "disagree": 0}, "on_each_pair's_order": {"agree": 0, "disagree": 0, "too_close_to_tell": 3}}, "RPA against RPA+rSE": {"on_each_member's_sign": {"agree": 3, "disagree": 0}, "on_each_pair's_order": {"agree": 0, "disagree": 0, "too_close_to_tell": 3}, "mean_difference": 0.1, "mean_absolute_difference_as_percent_of_the_mean_size": 29.7, "mean_absolute_difference_in_changes_between_members_as_percent_of_their_mean_size": null}, "r²SCAN+rVV10 against RPA+rSE": {"on_each_member's_sign": {"agree": 3, "disagree": 0}, "on_each_pair's_order": {"agree": 0, "disagree": 0, "too_close_to_tell": 3}, "mean_difference": -0.0733, "mean_absolute_difference_as_percent_of_the_mean_size": 21.8, "mean_absolute_difference_in_changes_between_members_as_percent_of_their_mean_size": null}, "rev-vdW-DF2 against RPA+rSE": {"on_each_member's_sign": {"agree": 3, "disagree": 0}, "on_each_pair's_order": {"agree": 0, "disagree": 0, "too_close_to_tell": 3}, "mean_difference": 0.00333, "mean_absolute_difference_as_percent_of_the_mean_size": 3.0, "mean_absolute_difference_in_changes_between_members_as_percent_of_their_mean_size": null}, "RPBE-D3 against RPA+rSE": {"on_each_member's_sign": {"agree": 3, "disagree": 0}, "on_each_pair's_order": {"agree": 0, "disagree": 0, "too_close_to_tell": 3}, "mean_difference": -0.02, "mean_absolute_difference_as_percent_of_the_mean_size": 9.9, "mean_absolute_difference_in_changes_between_members_as_percent_of_their_mean_size": null}, "HSE06-D3 against RPA+rSE": {"on_each_member's_sign": {"agree": 3, "disagree": 0}, "on_each_pair's_order": {"agree": 0, "disagree": 0, "too_close_to_tell": 3}, "mean_difference": -0.173, "mean_absolute_difference_as_percent_of_the_mean_size": 51.5, "mean_absolute_difference_in_changes_between_members_as_percent_of_their_mean_size": null}, "ωB97M-V against RPA+rSE": {"on_each_member's_sign": {"agree": 3, "disagree": 0}, "on_each_pair's_order": {"agree": 0, "disagree": 0, "too_close_to_tell": 3}, "mean_difference": -0.103, "mean_absolute_difference_as_percent_of_the_mean_size": 30.7, "mean_absolute_difference_in_changes_between_members_as_percent_of_their_mean_size": null}}}]}